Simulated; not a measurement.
{"reaction": "SiHCl3 + SiH3 → SiHCl2 + SiH3Cl", "what": "Abstraction in the gas: SiH3 takes Cl from Si.", "about": "One reaction of two uncharged molecules in the gas. The first is a precursor for atomic layer or chemical vapour deposition, a fragment of one or the product of its earlier exchanges, and the other a co-reactant, etchant, by-product or radical that it may meet. Such reactions run where doses overlap, and are only analogues of those on a surface. The reaction was listed by rule, so the same pair may react faster in another way, and its molecules may never have been made. Each is taken as a monomer, though some, such as BH3 and many of Al's, dimerise. Formulas show which atoms are joined, and no multiple bonds.", "method": {"program": "PySCF 2.15.1, in Gaussian basis sets with density fitting. Elements beyond Kr have scalar-relativistic core potentials, and lighter ones no relativity.", "search": "The learned potential OrbMol-v2 searched each molecule's shapes, conformers and spins. It sought the path from random guesses with the bonds half made, and by drawing the free molecules together, and followed each saddle down on both sides. Isomers of one complex are taken to interconvert freely.", "structures": "The lowest few forms of each molecule and the lowest path's saddles were relaxed in ωB97X-D3(BJ), in def2-TZVP with def2-SVP on C and H. So were that path's intermediates, and the reactants' complex and the deepest one where the potential binds them by over 34 kJ/mol, in one whole spin. That functional also gave the harmonic vibrations (by finite differences), the dipoles, the Mayer bond orders and the Hirshfeld charges, whose free atoms are spherical, spin-restricted Hartree–Fock ones.", "energies": "Single points on those structures in def2-TZVPD, with no counterpoise correction. ωB97M-V is the main method, and each molecule has the spin that is lowest in it. Open shells are unrestricted, and so is a singlet saddle, pair's complex or molecule with a partly filled d shell, where ωB97X-D3(BJ) finds that lower. Those states were tested for stability only in that functional, from which the others start. The d⁰ molecules of Cr, Ru and Os were tested too, unless a doubt says otherwise, but are taken as open shells only where all four functionals prefer that by 8 kJ/mol or more, since exact exchange favours it. Other singlet molecules are restricted and untested. r²SCAN has no exact exchange, and usually puts barriers too low. Spin–orbit coupling is left out, but for the levels of free O, OH and halogen atoms, which are from separate first-order PBE0 runs in our DFT code.", "CCSD(T)": "On restricted Hartree–Fock orbitals with a frozen core, in def2-TZVPP, plus MP2's change on going to def2-QZVPP. It isn't extrapolated to a complete basis. Transition metals' outer s and p shells, and the d shells of Ga to Br and In to I, are correlated in these valence bases with no counterpoise correction, which overbinds their saddles and complexes (by up to 26 kJ/mol, or 39%, in a few tests in MP2).", "thermal_terms": "Ideal gases at 1 bar, of rigid rotors with unscaled harmonic vibrations, each in one conformer. The entropy of modes under about 100 cm⁻¹ is damped by Grimme's formula. All the methods share these terms.", "rates": "Transition-state theory from the free reactants over each saddle, with Eckart's tunnelling. That is in series with their meeting, as hard spheres 5 Å across, and with the products' parting, by detailed balance with such a meeting (or for a single product, with its falling apart at kT/h). They're forward rates, in the limit of high pressure, with any complex in a steady state. An error of 10 kJ/mol changes one eightfold at 300 °C. The shared entropies' error can be tenfold too, and isn't in the spread."}, "known_errors": ["Against measurements on small molecules, ωB97M-V missed three of our five marks. Its reaction enthalpies are off by 7 kJ/mol on average (8%) in 27 cases with no transition metal, which passed, and by 20 (24%) in 14 with one, which missed. Its 16 rates of abstraction are off threefold on average, which passed. Its 12 other rates are off twentyfold, and their changes between like cases by 106%, which missed. The worst are its only two of transition metals: Ti(NMe2)4 with NH3 is ten million times too slow, for no known reason, and Fe(CO)4 with H2, which changes spin, 20,000 times too fast. Its 20 activation energies are off by 7 kJ/mol (42%), which missed. In that order CCSD(T), which lacks that Ti case, is off by 6%, 16%, elevenfold, eightfold and 21%. Four more cases have no calculated rate. Nearly all the rates are of silanes and germanes, and none is of Mo, W, Ru, Rh or Ir, nor of an exchange between centres, a silylation, an addition to an oxo or a transfer of O.", "In 47 random cases with a rate, most of them small, a separate search from other random starts gave one over ten times higher in 1 (2%), by 300,000 times, and over ten times lower in 2.", "DFT refines only the potential's lowest saddle for a stage, unless that fails. "], "molecules": {"SiHCl3": {"spin": "singlet", "reacting_bonds": ["Si–Cl 2.03 Å, order 1.22"], "charges_e": ["Si +0.35"], "dipole_D": 0.83, "symmetry_number": 3}, "SiH3": {"spin": "doublet", "dipole_D": 0.01, "symmetry_number": 3}, "SiHCl2": {"spin": "doublet", "dipole_D": 1.08, "symmetry_number": 1}, "SiH3Cl": {"spin": "singlet", "reacting_bonds": ["Si–Cl 2.05 Å, order 1.13"], "charges_e": ["Si +0.34"], "dipole_D": 1.34, "symmetry_number": 3}}, "reaction_enthalpy_at_298_K_kJ_mol": {"ωB97M-V": 6.9, "PW6B95-D3(BJ)": 1.9, "PBE0-D3(BJ)": 5.1, "r²SCAN-D4": 6.3, "CCSD(T)": 9.7, "range": "7.8 kJ/mol, of values near zero", "signs": "too near zero to tell"}, "of_which_zero_point_kJ_mol": 5.2, "reaction_entropy_at_298_K_J_mol_K": 16.3, "ωB97M-V_reaction_free_energy_at_1_bar_kJ_mol": {"100 °C": 0.8, "200 °C": -0.7, "300 °C": -2.1, "400 °C": -3.5}, "paths": [{"whole_spin": "doublet", "tries": 216, "path": "The lowest found. A lower one may exist.", "stages": [{"saddle_between": "the reactants' complex and the products' complex, by descents in DFT", "imaginary_mode_cm-1": "162i", "enthalpy_over_the_free_reactants_at_298_K_kJ_mol": {"ωB97M-V": 77.0, "PW6B95-D3(BJ)": 60.7, "PBE0-D3(BJ)": 59.1, "r²SCAN-D4": 64.5, "CCSD(T)": 87.6, "range": "28.5 kJ/mol, 41% of their mean size", "signs": "agree"}, "of_which_zero_point_kJ_mol": 8.8, "entropy_at_298_K_J_mol_K": -142.0, "parting": ["Si–Cl 2.39 Å, order 0.60"], "forming": ["Si–Cl 2.42 Å, order 0.54"], "other_bonds_between_the_two": ["Si–Si 2.53 Å, order 0.55"], "charge_on_the_first_reactants_atoms_e": -0.07, "spin_on_them": 0.67, "structure_Å": "Cl 0.00 0.00 0.00; Si 1.45 1.23 -0.73; H 1.47 1.19 -2.19; Cl 0.93 3.20 -0.36; Cl 3.35 -0.22 -0.74; Si 3.12 1.22 1.19; H 3.74 0.15 1.98; H 4.07 2.28 0.80; H 2.01 1.77 2.03"}]}], "rates": {"°C": [100, 200, 300, 400], "log10_rate_constant_cm3_per_molecule_and_s": {"ωB97M-V": [-24.7, -22.2, -20.6, -19.5], "PW6B95-D3(BJ)": [-22.4, -20.4, -19.1, -18.2], "PBE0-D3(BJ)": [-22.1, -20.3, -19.0, -18.1], "r²SCAN-D4": [-22.9, -20.9, -19.5, -18.5], "CCSD(T)": [-26.1, -23.4, -21.6, -20.3], "range": [4.0, 3.1, 2.6, 2.2]}, "ωB97M-V_log10_chance_per_collision": [-15.3, -12.9, -11.4, -10.3], "ωB97M-V_limited_at_300_°C_by": "a saddle", "ωB97M-V_tunnelling_factor_at_the_highest_saddle": [1.0, 1.0, 1.0, 1.0]}, "run_times": ["search over shapes, conformers and spins, with the learned potential OrbMol-v2, 4 runs (4 to 5 atoms): 12 to 15 s each on 4 vCPUs (AMD EPYC).", "ωB97X-D3(BJ) relaxations and vibrations, and single points in four functionals, in PySCF (5 atoms): 83 s on 8 vCPUs (Intel Xeon).", "ωB97X-D3(BJ) relaxations and vibrations, and single points in four functionals, in PySCF, 3 runs (4 to 5 atoms): 22 to 81 s each on 4 vCPUs (AMD EPYC).", "search for a reaction's path, with the learned potential OrbMol-v2, 2 runs (9 atoms): 143 to 262 s each on 16 vCPUs (AMD EPYC).", "ωB97X-D3(BJ) saddle search and vibrations, and single points in four functionals, in PySCF (9 atoms): 1,154 s on 8 vCPUs (AMD EPYC).", "CCSD(T) in a triple-zeta basis, and MP2 in that and a quadruple-zeta one, in PySCF (9 atoms): 1,139 s on 16 vCPUs (AMD EPYC).", "CCSD(T) in a triple-zeta basis, and MP2 in that and a quadruple-zeta one, in PySCF, 4 runs (4 to 5 atoms): 16 to 143 s each on 4 vCPUs (AMD EPYC)."]}